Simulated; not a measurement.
{"formula": "FrGdS2", "space_group": "R-3m", "property": "orbital make-up of the electronic states", "method": {"name": "r²SCAN+rVV10, with Löwdin's projections of the states", "program": "our DFT code", "known_error": "In our tests on 61 crystals, our DFT code and VASP agreed within 0.05 eV on a centre and 1 point on a share nine times in ten, but another choice of orbitals often changes a share by 10 to 60% of itself, and typically moves a centre by 0.1 eV, or by 0.3 for an early metal's d and 0.7 for a metal's p."}, "notes": ["Our DFT code projects the states on free atoms' orbitals, made orthogonal by Löwdin's method, and our own script averages over energy, so counts and shares are approximate.", "A shell's centre is the mean energy of the middle 80% of its filled states, over all its element's atoms, and its marks are the means around their 10% and 90% points. Its count includes its share of the bonds, so a formally empty shell has one too.", "r²SCAN puts Gd's filled 4f states about 3 eV too high, and its empty ones too low.", "Energies are from the valence-band top, and states are counted down to −12 eV, or −17 for Gd 5d and S 3p. A shell may have gaps between its marks, so its centre is a mean and needn't be a level. Weight in a distant band can pull a mark far out, and the centre too.", "The shares of the highest filled and the lowest empty state are means over any states that are degenerate with them. Those within 0.3 eV can differ, since a flatter band nearby can outweigh that state.", "The rest of the states lies in shells that aren't named, such as most elements' outer s, or in no orbital, as between the atoms. Most metals' empty p shells aren't projected on, so their neighbours' counts and shares take in part of that weight.", "The d shell of Gd is wide enough to take in part of the neighbours' states, so its weight in the filled states can be too high.", "These states are calculated without spin–orbit coupling, which would split Gd 4f.", "The remaining notes are on the crystal's structure and ground state.", "Nearly all the compounds of Fr from which the hull is built are copies of like elements' compounds, so a missing competing phase is likelier than usual.", "The gap in r²SCAN+rVV10 is typically 20 to 30% too narrow, by our tests.", "r²SCAN+rVV10 can choose the wrong magnetic order, or give one to a crystal that really has none."], "structure": {"cell": {"a": 4.12, "c": 24.533}, "sites": [["Fr", "3a", 0, 0, 0], ["Gd", "3b", 0, 0, 0.5], ["S", "6c", 0, 0, 0.2267]], "relaxed_in": "r²SCAN+rVV10", "starting_structure": "a guess, made by putting other elements into another crystal's structure, with its cell estimated from like compounds, by learned potentials and a fit to DFT's volumes"}, "values": {"filled_shells": {"Gd 5d": {"electrons_per_atom": 1.7, "centre_eV": null, "lower_mark_eV": null, "upper_mark_eV": -0.9}, "Gd 4f": {"electrons_per_atom": 7.1, "centre_eV": -3.74, "lower_mark_eV": -3.8, "upper_mark_eV": -3.7}, "S 3p": {"electrons_per_atom": 4.9, "centre_eV": -1.27, "lower_mark_eV": -2.3, "upper_mark_eV": -0.4}}, "shares_within_0.3_eV_of_the_valence_band_top_percent": {"S 3p": 91, "Gd 4f": 3, "Gd 5d": 2, "the rest": 4}, "shares_within_0.3_eV_of_the_conduction_band_bottom_percent": {"Gd 5d": 57, "S 3p": 5, "Gd 4f": 3, "the rest": 35}, "shares_of_the_highest_filled_state_percent": {"S 3p": 94, "Gd 4f": 4, "the rest": 2}, "shares_of_the_lowest_empty_state_percent": {"Gd 5d": 58, "S 3p": 4, "the rest": 38}}, "ground_state": {"method": "r²SCAN+rVV10", "program": "our DFT code", "energy_above_hull_meV_per_atom": 0, "magnetic_order": "antiferromagnetic"}, "notes_on_the_results": {"notes": ["Part of Gd 5d lies far down, among the s bands, which pull its lower mark down to −11.1 eV, and can pull its centre too, which comes out at −2.74 eV, so neither is given as a value."]}, "run_times": {"this_property": ["Our DFT code, r²SCAN+rVV10 single point with density of states (8 atoms, 196 k-points, 1,568-point k-mesh for the density of states, spin-polarised): 52 s on 16 vCPUs (AMD EPYC)."]}}